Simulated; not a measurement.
{"property": "segregation of a dopant, solute or vacancy to a planar fault", "host": "BP", "host_structure": "zinc-blende", "fault": "coherent twin boundary on (1 1 1)", "guest": "C on a site of P, at a charge of −1", "series": ["Guests on sites of P at the coherent twin boundary on (1 1 1) in zinc-blende BP"], "definition": "A segregation energy is that of the cell with the guest at a site, less that with it at the reference, 8.8 Å from the fault's middle. A negative one means that the fault binds the guest. The twin is a rotated one, which keeps the crystal's polarity. The cell has a uniform background of opposite charge, and no free carriers. The record is for this charge alone, which needn't be the stable one. The fault is polar: in r²SCAN an electron's potential energy steps by −0.045 eV across it, as the height rises towards the cation face. So a negative guest lies 0.045 eV higher anywhere below the fault, until free carriers screen the step. Its energies are shifted to count from the crystal on the other side, with the repeated cell's own field taken out. Every method takes r²SCAN's step, so they agree more than they otherwise would. ", "method": "r²SCAN in VASP 6.6.1, with plane waves and PAW, in a fixed periodic cell of 336 sites, in which the faults lie 18 Å apart and the guest 11.1 Å from its images. The learned potential PET-MAD, which knows no charge, relaxed 24 starts, with the guest or its neighbours pushed off each site. r²SCAN relaxed every atom, from each ideal site, shaken and without symmetry. It took the PAW files P, B and C, and our own optimiser moved the atoms. Any Bader charges are critic2's, on VASP's grid, and any moments are within the PAW spheres. The plane waves had a cutoff of 500 eV, with Gaussian smearing of 0.01 eV, and energies are taken to zero width. The k-mesh was 2×2×1, shifted off Γ. Each final structure was run with and without spin, unless it had closed shells and a gap of over 0.4 eV, and the lower state kept. HSE06 and PBEsol repeated the main sites as single points on r²SCAN's structures, at 500 and 500 eV. The structures were scaled by 0.998 for PBEsol, which brings the pure host to that functional's own volume. HSE06 began from r²SCAN's spin, at the one k-point (¼, ¼, ¼) and with a coarser grid for the orbitals, and its energies add r²SCAN's change from those to its own mesh and grid. There is no spin–orbit coupling, and no vibration or temperature. Neighbours are listed out to 2.39 Å, or to 1.22 times the nearest one's distance if that is more. The clean fault's and the perfect crystal's values are from smaller cells, with their own meshes and cutoffs. VASP's warning BRMIX is harmless where it comes from starting a charged cell with neutral atoms' densities.", "known_errors": "No segregation energy has been checked against a measurement. Wider or longer cells moved ten guests' energies by 0.003 eV (3%) on average, and at most by 0.019. A search with about three times the starts, and harder shakes, changed one of 32 cases drawn at random by over 0.01 eV: an interstitial H, by 0.08. None of those guests had a lone pair. Any checks and tests that are quoted were made in another program, our DFT code, on like cells. On 33 cases in semiconductors, the two programs' segregation energies differed on average by 0.005 eV (2%) in r²SCAN and 0.004 (2%) in HSE06, and at most by 0.04 of 1.5 eV.", "segregation_energy_on_the_site_nearest_the_fault's_middle_eV": {"r2SCAN": 0.08, "HSE06": 0.072, "PBEsol": 0.07}, "agreement": "The methods agree on the sign. They span 0.01, or 14% of their mean size.", "lowest_site_near_the_fault": {"height_ang": 3.61, "segregation_energy_eV": {"r2SCAN": 0.007, "HSE06": 0.006, "PBEsol": 0.007}}, "sites": [{"height_ang": 0.99, "segregation_energy_eV": {"r2SCAN": 0.08, "HSE06": 0.072, "PBEsol": 0.07}, "r2SCAN": {"without_the_guest": {"stacking": "hexagonal", "neighbours_ang": "3 B at 1.964, 1 B at 1.986"}, "neighbours_ang": "3 B at 1.714, 1 B at 1.745", "move_off_the_site_ang": 0.01, "bader_charge_e": -1.9, "gap_on_a_mesh_that_misses_the_band_edges_eV": 1.28}}, {"height_ang": -1.65, "segregation_energy_eV": {"r2SCAN": 0.045, "HSE06": 0.042, "PBEsol": 0.042}, "r2SCAN": {"without_the_guest": {"stacking": "cubic", "neighbours_ang": "4 B at 1.963"}, "neighbours_ang": "4 B at 1.714", "move_off_the_site_ang": 0.0, "gap_on_a_mesh_that_misses_the_band_edges_eV": 1.28}}, {"height_ang": 3.61, "segregation_energy_eV": {"r2SCAN": 0.007, "HSE06": 0.006, "PBEsol": 0.007}, "r2SCAN": {"without_the_guest": {"stacking": "cubic", "neighbours_ang": "4 B at 1.961"}, "neighbours_ang": "4 B at 1.716", "move_off_the_site_ang": 0.0, "bader_charge_e": -2.0, "gap_on_a_mesh_that_misses_the_band_edges_eV": 1.28}}, {"height_ang": -4.26, "segregation_energy_eV": {"r2SCAN": 0.043}, "r2SCAN": {"without_the_guest": {"stacking": "cubic", "neighbours_ang": "4 B at 1.962"}, "neighbours_ang": "4 B at 1.716", "move_off_the_site_ang": 0.0, "bader_charge_e": -2.0, "gap_on_a_mesh_that_misses_the_band_edges_eV": 1.28}}, {"height_ang": -6.88, "segregation_energy_eV": {"r2SCAN": 0.044}, "r2SCAN": {"without_the_guest": {"stacking": "cubic", "neighbours_ang": "4 B at 1.962"}, "neighbours_ang": "4 B at 1.716", "move_off_the_site_ang": 0.0, "gap_on_a_mesh_that_misses_the_band_edges_eV": 1.28}}, {"height_ang": 8.84, "role": "the reference", "stands_at_eV": 0.0, "r2SCAN": {"without_the_guest": {"stacking": "cubic", "neighbours_ang": "4 B at 1.962"}, "neighbours_ang": "4 B at 1.716", "move_off_the_site_ang": 0.0, "bader_charge_e": -2.0, "gap_on_a_mesh_that_misses_the_band_edges_eV": 1.28}}], "clean_fault_r2SCAN": {"energy_mJ_per_m2": 18.8, "expansion_along_the_normal_ang": 0.023, "volume_for_each_site_ang3": 11.65}, "perfect_crystal_r2SCAN": {"space_group": "F-43m (216)", "unstrained_cell_to_which_the_indices_refer": {"a_ang": 4.532, "b_ang": 4.532, "c_ang": 4.532, "alpha": 90.0, "beta": 90.0, "gamma": 90.0}, "bulk_modulus_at_fixed_shape_and_sites_GPa": 170, "unstrained_gap_on_its_own_denser_mesh_eV": 1.44}, "structures_r2SCAN": {"about": "The atoms are those nearest the guest, in Å from it, with z along the fault's normal.", "cell_ang": [[9.614, -5.551, 0.0], [0.0, 11.101, 0.0], [0.0, 0.0, 36.678]], "at_a_height_of_0.99_ang": ["C 0.000 0.000 0.000", "B 1.399 0.809 0.569", "B -0.001 -1.617 0.569", "B -1.400 0.808 0.569", "B 0.000 0.000 -1.745", "P 1.571 0.908 2.560", "P -0.001 -1.815 2.560", "P -1.573 0.908 2.560", "P 3.149 -0.006 -0.009", "P -1.581 -2.724 -0.009", "P 1.580 -2.724 -0.009", "P -3.149 -0.007 -0.009", "P 1.568 2.731 -0.009", "P -1.569 2.731 -0.009", "P 1.577 0.910 -2.593", "P 0.000 -1.821 -2.593", "P -1.576 0.910 -2.593"], "at_the_reference": ["C 0.000 0.000 0.000", "B 0.000 0.000 -1.713", "B 1.402 0.810 0.569", "B 0.000 -1.620 0.569", "B -1.403 0.810 0.569", "P -1.576 -0.910 -2.560", "P 1.577 -0.910 -2.559", "P 0.000 1.821 -2.560", "P 1.571 0.907 2.565", "P 0.000 -1.814 2.565", "P -1.572 0.908 2.565", "P 1.571 2.731 -0.001", "P 3.150 -0.004 -0.001", "P -1.579 -2.726 -0.001", "P 1.579 -2.726 -0.001", "P -3.150 -0.004 0.000", "P -1.572 2.731 0.000"]}, "run_times": ["r²SCAN relaxation of the perfect crystal, in VASP (2 atoms): 55 s on 16 vCPUs (Intel Xeon).", "r²SCAN relaxation of a fault, with single points of it and of the perfect crystal, in VASP, 2 runs (28 to 52 atoms): 239 to 686 s each on 32 vCPUs (AMD EPYC, Intel Xeon).", "a search of a guest's sites and forms on the learned potential PET-MAD (336 atoms): 157 s on 16 vCPUs (Intel Xeon).", "r²SCAN runs of the wide cell without a guest, in VASP, 2 runs (336 atoms): 1,297 to 25,003 s each on 32 vCPUs (AMD EPYC).", "r²SCAN relaxation and single point of a guest at one site, in VASP, 6 runs (336 atoms): 6,891 to 14,481 s each on 32 vCPUs (AMD EPYC, Intel Xeon).", "HSE06 single points on r²SCAN's structures, in VASP, 4 runs (336 atoms): 3,259 to 3,952 s each on 32 vCPUs (AMD EPYC, Intel Xeon).", "PBEsol search for the perfect crystal's volume, in VASP (2 atoms): 14 s on 16 vCPUs (AMD EPYC).", "PBEsol single points on r²SCAN's structures, in VASP, 4 runs (336 atoms): 688 to 725 s each on 32 vCPUs (AMD EPYC)."]}